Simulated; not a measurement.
{"formula": "Al4SnS7", "space_group": "Pc", "property": "effective masses", "method": {"name": "r²SCAN without spin–orbit coupling or phonons, as the bare bands' conductivity masses, averaged over each edge's carriers at 300 K", "program": "The DFT code and BoltzTraP2 26.3.1", "known_error": "In our tests against HSE06 with spin–orbit coupling, r²SCAN's mean masses were 8% off for the electrons of 12 semiconductors and 13% off for the holes of nine, which were mostly too light."}, "notes": ["A carrier's mass is the harmonic mean over directions.", "The distance to the next band is the least at one k-point, among the states within 0.1 eV of the edge.", "Spin–orbit coupling on its heavy atoms can change the masses markedly.", "Coordinates of k are in the reciprocal axes of the conventional cell.", "The remaining notes are on the crystal's structure and ground state.", "The gap in r²SCAN is typically 20 to 30% too narrow, by our tests."], "caution": "Some of these results are doubtful; see the notes after them.", "values": {"electron_mass_mₑ": 0.84, "electron_masses_by_direction_mₑ": {"at 2° from a": 0.44, "at 2° from the normal to the ab plane": 0.91, "along b": 5.6}, "electron_density_of_states_mass_mₑ": 1.5, "effective_density_of_conduction_states_at_300_K_per_cm3": 4.8e+19, "conduction_bottom_at": "Γ", "distance_to_the_next_conduction_band_eV": 0.14, "hole_mass_mₑ": 2.5, "hole_masses_by_direction_mₑ": {"at 16° from a": 1.6, "along b": 2.2, "at 16° from the normal to the ab plane": 7.8}, "hole_density_of_states_mass_mₑ": 3.1, "effective_density_of_valence_states_at_300_K_per_cm3": 1.4e+20, "valence_top_at": "zone-boundary point k = (0.5, 0, 0)", "distance_to_the_next_valence_band_eV": 0.0}, "structure": {"cell": {"a": 7.304, "b": 6.405, "c": 12.457, "beta": 106.12}, "sites": [["Al", "2a", 0, 0.0602, 0], ["Al", "2a", 0.249, 0.424, 0.5068], ["Al", "2a", 0.3688, 0.2471, 0.2401], ["Al", "2a", 0.5043, 0.0725, 0.0016], ["Sn", "2a", 0.8462, 0.3676, 0.1958], ["S", "2a", 0.0922, 0.0666, 0.1895], ["S", "2a", 0.2184, 0.2433, 0.9328], ["S", "2a", 0.3605, 0.423, 0.6901], ["S", "2a", 0.47, 0.2592, 0.4339], ["S", "2a", 0.5983, 0.0612, 0.1912], ["S", "2a", 0.7328, 0.2526, 0.9565], ["S", "2a", 0.9667, 0.2685, 0.4374]], "relaxed_in": "r²SCAN", "starting_structure": "a guess, made by putting other elements into another crystal's structure, and relaxing or resizing it with learned potentials"}, "ground_state": {"method": "r²SCAN", "program": "dft", "energy_above_hull_meV_per_atom": 0, "magnetic_order": "none"}, "notes_on_the_results": {"notes": ["With spin–orbit coupling the conduction bottom is at a point near k = (0, 0.21, 0), so the electrons' masses may differ from these."]}, "run_times": {"this_property": ["r²SCAN single point with band energies, 6 runs (24 atoms, 24 k-points): from 18 s (bands at 33 k-points) to 74 s (bands at 320 k-points) on 16 vCPUs (AMD EPYC), summing to 5.1 min.", "r²SCAN single point with band energies (24 atoms, 24 k-points, bands at 1 k-point): 17 s on 4 vCPUs (AMD EPYC).", "BoltzTraP2, band interpolation and Boltzmann transport (24 atoms, 8 bands, 684 irreducible k-points): 21 s on 4 vCPUs (AMD EPYC).", "Together these used 84 vCPU-minutes."]}}